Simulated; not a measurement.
{"title": "Diffusion of Au through TaB₂, as an interstitial", "series": ["Au in conducting borides, oxides and phosphides, between the sites", "Guests in TaB₂, between the sites"], "method": "Plane-wave PAW DFT in our DFT code, in a neutral periodic cell of the ideal crystal, of fixed size, at 0 K, with no zero-point energy or spin–orbit coupling. The learned potentials PET-MAD-S 1.6 and PET-OMat-S 1.0 proposed starting structures, and give none of the values. r²SCAN relaxed them with quicker settings: a 2×2×2 k-mesh, a smearing of 0.2 eV, coarser grids, larger cores for a host's late metals, and plane waves that fade out around 390 eV. r²SCAN's energies are single points at those structures, on a 6×6×5 mesh (interpolated from a coarser one) with that cutoff at 450 eV and a search for lower electronic and magnetic states, and are extrapolated from a smearing of 0.1 eV to none. PBEsol, RPBE and optB86b-vdW gave single points on the coarse mesh, with spin only where r²SCAN has moments and with those structures stretched to each one's own lattice, and take r²SCAN's correction for the mesh. Tantalum has 13 valence electrons.", "search": "As the barrier was high, each potential led a search of its own. In the one that is kept, the potential found 17 forms and tried 136 paths between them. Over both, r²SCAN made 97 relaxations, screened the saddles that could matter by single points, and made 93 climbing-image elastic bands, from bent starts. No saddle's vibrations were calculated. The search lets the guest push out a host atom that stays near, but adds no other defect to the ideal crystal. This is diffusion through the perfect lattice, while in a real film grain boundaries are often much faster.", "definitions": "The migration barrier is the highest saddle of the lowest path found on which the guest can travel without end, over the defect's lowest form. The highest saddle over the guest's own element is the solution energy plus the barrier. The guest comes from face-centred cubic Au. A relaxation volume is by how much the defect would swell the crystal at a fixed shape (which the bulk modulus also assumes), and directions are on the conventional cell's three axes.", "known_errors": "Interstitials' barriers in compounds haven't been checked against measurements. In tests, a final mesh 1.6 times as dense moved 9 barriers by 0.01 eV on average (0.4% of their size, and 0.03 eV at most), and 21 vacancies' formation energies by 0.03 eV on average (1.4% of their size, and 0.13 eV at most). Cells of twice the size moved 14 barriers by 0.09 eV on average (3.0% of their size, and 0.39 eV at most), and 12 vacancies' formation energies by 0.07 eV on average (2.3% of their size, and 0.29 eV at most). VASP in our DFT code's place moved 7 barriers by 0.01 eV on average (0.3% of their size, and 0.02 eV at most), and 4 vacancies' formation energies by 0.01 eV on average (0.3% of their size, and 0.02 eV at most). The search can miss a lower path or form. Of 53 routes that a test searched again, twice as hard and with other potentials, 4 ended with a saddle or a resting form over 0.1 eV lower, and 2 with one that much higher, by up to 23% of the barrier. ", "host": {"name": "TaB₂", "structure": "AlB₂ type", "space_group": "P6/mmm (191)", "r²SCAN lattice constants, Å": [3.09, 3.09, 3.304], "r²SCAN bulk modulus, GPa": 315, "supercell": "192 sites, at least 12.36 Å from their images", "formation energy, eV per atom": {"r²SCAN": -0.68, "PBEsol": -0.71, "RPBE": -0.63, "optB86b-vdW": -0.66}, "r²SCAN mean Bader charges, e": {"Ta": 1.52, "B": -0.76}}, "values": {"migration barrier, eV": {"r²SCAN": 4.04, "PBEsol": 4.0, "RPBE": 3.78, "optB86b-vdW": 3.89}, "solution energy, eV": {"r²SCAN": 8.91, "PBEsol": 8.94, "RPBE": 8.51, "optB86b-vdW": 8.68}, "highest saddle over the guest's own element, eV": {"r²SCAN": 12.95, "PBEsol": 12.94, "RPBE": 12.29, "optB86b-vdW": 12.57}, "directions": "That barrier is for travel within the (0 0 1) plane or any equivalent.", "migration barrier in all three dimensions (an upper bound), eV": {"r²SCAN": 5.35, "PBEsol": 5.15, "RPBE": 5.14, "optB86b-vdW": 5.11}, "with the guest never resting on a host atom's site": {"lowest such form over the lowest of all, eV": {"r²SCAN": 5.24, "PBEsol": 4.99, "RPBE": 4.93, "optB86b-vdW": 4.98}, "migration barrier from that form, eV": {"r²SCAN": 0.14, "PBEsol": 0.2, "RPBE": 0.24, "optB86b-vdW": 0.13}}, "agreement": "r²SCAN, PBEsol, RPBE and optB86b-vdW put the migration barrier from 3.78 to 4.04 eV, a spread of 6% of r²SCAN's value."}, "rates": {"about": "Each is log₁₀ of a rate in s⁻¹, as ν exp(−E/kT) with that functional's energy. ν is 3.3 THz, the frequency in a sine-shaped well of the limiting hop's r²SCAN height, length and mass. That leaves out the entropy and the number of equivalent hops, which can add two or more decades, and an error of 0.1 eV is 0.75 decades at 400 °C.", "one interstitial's passages over the highest saddle": {"100 °C": {"r²SCAN": -42.1, "PBEsol": -41.5, "RPBE": -38.6, "optB86b-vdW": -40.0}, "400 °C": {"r²SCAN": -17.8, "PBEsol": -17.4, "RPBE": -15.8, "optB86b-vdW": -16.6}, "800 °C": {"r²SCAN": -6.5, "PBEsol": -6.3, "RPBE": -5.2, "optB86b-vdW": -5.8}}}, "the lowest form, in r²SCAN": {"form": "The guest is on a site of B, 0.1 Å from its centre. Empty or shared site: B (3.0 Å from the guest). An atom of B (3.1 Å from the guest) lies off the sites, 1.53 Å from an atom of B. An atom of B (3.1 Å from the guest) lies off the sites, 1.53 Å from an atom of B.", "guest's nearest atoms' distances, Å": {"B": [2.04, 2.07, 2.07], "Ta": [2.62, 2.62, 2.65, 2.65]}, "guest's moment, μB": 0.0, "relaxation volume, Å³": 28.8, "atoms around the guest (x y z from it, Å)": "B 1.72 -1.10 0.00; B -1.75 -1.10 0.00; B 0.12 2.07 0.00; Ta -1.69 0.85 1.82; Ta -1.69 0.85 -1.82; Ta 1.62 0.78 1.94; Ta 1.62 0.78 -1.94; Ta -0.01 -1.98 1.80; Ta -0.01 -1.98 -1.80; B -1.51 2.64 0.00; B 3.07 -0.04 0.00; B 1.54 2.63 0.77; B 1.54 2.63 -0.77; B -3.14 -0.09 0.00; B 1.54 -2.79 0.00; B -1.58 -2.80 0.00; B -0.03 -0.11 3.34; B -0.03 -0.11 -3.34; B 2.94 1.77 0.00"}, "the highest saddle, in r²SCAN": {"on a hop in which": "the guest moves 1.47 Å", "guest's nearest atoms' distances, Å": {"B": [2.34, 2.35, 2.38, 2.39, 2.49, 2.49], "Ta": [2.52, 2.57, 2.63, 2.65]}, "guest's Bader charge, e": -0.66, "guest's Bader volume, Å³": 15.8, "guest's moment, μB": 0.0, "relaxation volume, Å³": 32.1, "atoms around the guest (x y z from it, Å)": "B -0.92 -0.07 2.15; B 0.51 0.74 2.17; B 2.33 -0.48 -0.02; B -0.76 -2.27 -0.03; B -2.42 0.59 -0.08; B 0.69 2.39 -0.09; Ta 0.84 -1.47 -1.86; Ta -0.89 1.54 -1.85; Ta 0.84 -1.47 2.01; Ta -1.09 1.92 1.48; Ta 2.28 1.37 -1.65; Ta -2.33 -1.31 -1.65; B 2.29 -2.21 0.02; B 0.76 -3.10 0.03; Ta 2.43 1.44 1.54; Ta -2.46 -1.41 1.55; B -2.44 2.36 -0.19; B -0.83 3.29 -0.19; B 0.75 0.47 -3.29; B -0.79 -0.43 -3.29"}, "path": {"about": "Energies here are r²SCAN's with the quicker settings, over form A, which is the lowest with the final ones. These hops can be repeated without end, and each round advances the guest by 1.55 Å along [1 0 0] on average.", "forms": {"A": {"energy, eV": 0.0, "form": "The guest is on a site of B, 0.1 Å from its centre. Empty or shared site: B (3.0 Å from the guest). An atom of B (3.1 Å from the guest) lies off the sites, 1.53 Å from an atom of B. An atom of B (3.1 Å from the guest) lies off the sites, 1.53 Å from an atom of B."}, "B": {"energy, eV": 0.51, "form": "The guest is on a site of B, 0.07 Å from its centre. An atom of B (2.1 Å from the guest) lies off the sites, 1.65 Å from an atom of B."}, "C": {"energy, eV": 0.83, "form": "The guest is on a site of B, 0.04 Å from its centre. An atom of B (2.1 Å from the guest) lies off the sites, 1.58 Å from an atom of B."}, "D": {"energy, eV": 0.63, "form": "The guest is on a site of B, 0.07 Å from its centre. An atom of B (2.2 Å from the guest) lies off the sites, 1.57 Å from an atom of B."}, "E": {"energy, eV": 3.0, "form": "The guest is on a site of B, 0.16 Å from its centre. Empty or shared site: B (1.6 Å from the guest). An atom of B (2.1 Å from the guest) lies off the sites, 1.63 Å from an atom of B. An atom of B (2.7 Å from the guest) lies off the sites, 1.63 Å from an atom of B."}}, "hops": [{"from": "A", "to": "B", "in which": "an atom of B moves 2.02 Å", "top, eV": 1.06}, {"from": "B", "to": "C", "in which": "an atom of B moves 1.45 Å", "top, eV": 1.15}, {"from": "C", "to": "D", "in which": "an atom of B moves 0.36 Å and an atom of Ta moves 0.29 Å", "top, eV": 0.83}, {"from": "D", "to": "E", "in which": "an atom of B moves 2.2 Å", "top, eV": 3.31}, {"from": "E", "to": "E", "in which": "the guest moves 1.47 Å", "top, eV": 3.93}, {"from": "E", "to": "D", "in which": "an atom of B moves 2.2 Å", "top, eV": 3.31}, {"from": "D", "to": "C", "in which": "an atom of B moves 0.36 Å and an atom of Ta moves 0.29 Å", "top, eV": 0.83}, {"from": "C", "to": "B", "in which": "an atom of B moves 1.45 Å", "top, eV": 1.15}, {"from": "B", "to": "A", "in which": "an atom of B moves 2.02 Å", "top, eV": 1.06}]}, "notes_on_the_results": {"doubts": ["In r²SCAN this ideal crystal would gain by forming vacancies at any chemical potentials, so a real one probably differs from it, and nothing is given for an equilibrium."]}, "run_times": ["r²SCAN relaxation of the perfect supercell, in our DFT code (192 atoms): 106 s on 16 vCPUs (AMD EPYC).", "r²SCAN single points at the full cutoff, on the fine mesh with a search for lower electronic states, and on the coarse mesh, in our DFT code (192 atoms): 583 s on 16 vCPUs (AMD EPYC).", "single points in PBEsol, RPBE, optB86b-vdW, in our DFT code (192 atoms): 155 s on 8 vCPUs (AMD EPYC).", "relaxations of a reference crystal or molecule in each functional, in our DFT code, 8 runs (1 to 36 atoms): 5 to 37 s each on 8 vCPUs (AMD EPYC, Intel Xeon).", "a search for forms and paths with the learned potential PET-OMat-S 1.0, which only proposes structures (193 atoms): 3,196 s on 8 vCPUs (Intel Xeon).", "a stretch of the search for the lowest path, which is many r²SCAN relaxations and elastic bands, in our DFT code, 2 runs (193 atoms): 1,352 to 2,205 s each on one H100.", "a search for forms and paths with the learned potential PET-MAD-S 1.6, which only proposes structures (193 atoms): 11,956 s on 8 vCPUs (AMD EPYC).", "r²SCAN single points at the full cutoff, on the fine mesh with a search for lower electronic states, and on the coarse mesh, in our DFT code, 5 runs (193 atoms): 35 to 43 s each on one H100.", "single points in PBEsol, RPBE, optB86b-vdW, in our DFT code (193 atoms): 44 s on one H100."]}